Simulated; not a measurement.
{"material": "P-4m2 Si₃Ge(112) [diamond structure (110)] on F-43m CdSe(110)", "family": "junctions of semiconductors and insulators", "design": {"substrate": "CdSe F-43m", "film": "Si3Ge", "fit": 1}, "method": "One abrupt interface between two stoichiometric slabs in vacuum, at 0 K, with the film strained to the substrate. Indices are on the axes of each space group's standard setting. Each crystal was relaxed beforehand in r²SCAN+rVV10 in VASP. The learned potential PET-MAD ranked its faces and endings, and with D3 chose the arrangement, and but for magnetic metals and some other magnets set the film's thinning and inner displacements and each slab's far face, which DFT holds as they are. r²SCAN+rVV10 in our DFT code (PAW, 480 eV, dipole correction) relaxed up to 6 Å on each side of the interface, and the same atoms of each slab alone, for up to three pairs of endings. The values are those of the pair with the highest work of separation less the cost of its two cuts, which is the potential's less what the bare slabs gain in DFT. Band edges are those of the unstrained bulk crystals in HSE06, plus any spin–orbit shift from r²SCAN in VASP, lined up by the atoms' potentials in each slab's middle, and followed to the interface along any field there.", "check_against_measurements": {"summary": "The valence offsets were compared with published measurements on 103 pairs, whatever face was measured, and the conduction offsets on 40, many of them derived from measured gaps. They were 0.91 and 0.93 eV off (root mean square). Half of the valence offsets were within 0.38 eV, but 19 missed by over 1 eV, and the worst by 3.9 eV. Sorted afterwards, those with a face that is said to be made neutral by a partly filled plane, or with a warning of a field, did no better than predicting no change, and those with a gap of over 6 eV were about 1.2 eV off. The work and the dipole are unchecked. About a fifth of the library was added after this comparison: most of its magnets, ordered alloys and semimetals, every crystal of over 24 atoms, and those with Pr, Nd or a noble gas.", "properties": {"valence offset": {"bar": "missed, with a mean error in a change of 0.92 eV, against a bar of 0.35 and 1.76 for predicting no change", "least_change_taken_as_resolved": "0.95 eV"}, "conduction offset": {"bar": "missed, with a mean error in a change of 0.70 eV, against a bar of 0.35 and 1.42 for predicting no change", "least_change_taken_as_resolved": "0.95 eV"}}}, "known_limit": "Our DFT code often warns that a k-mesh, which is shifted off Γ, lacks the crystal's symmetry. For 107 bulk crystals with that warning, the HSE06 gaps were within 0.1 eV of VASP's. Its effect on the slabs is untested.", "warnings": ["Si₃Ge is a small ordered cell, which stands for a crystal whose mixed atoms are usually disordered. Its gap and band edges may differ from a random one's by a few tenths of an eV.", "Nothing tests how far the two crystals would react in time, or whether this interface could be grown. Other faces, endings or oxygen contents can give very different values."], "caution": "Some of these results are doubtful; see the notes after them.", "substrate": {"formula": "CdSe", "space_group": "F-43m", "lattice_lengths_A": [6.111, 6.111, 6.111], "face": "(110)", "cells_in_the_ending": 1, "outer_planes_before_relaxing": "CdSe, CdSe at 2.2 Å", "on_the_relaxed_bare_face": "each element's outermost atom lies at a depth of 0.0 Å for Se and 0.7 Å for Cd", "hse06_gap_eV": 1.39, "r2scan_rvv10_gap_without_spin_orbit_coupling_eV": 1.01, "spin_orbit_coupling_included": true, "bare_ionisation_energy_eV": 6.18, "bare_electron_affinity_eV": 4.79}, "film": {"formula": "Si3Ge", "space_group": "P-4m2", "lattice_lengths_A": [3.868, 3.868, 5.496], "face": "(112)", "cells_in_the_ending": 1, "outer_planes_before_relaxing": "Si₃Ge, Si₃Ge at 2.0 Å", "on_the_relaxed_bare_face": "each element's outermost atom lies at a depth of 0.0 Å for Ge and 0.2 Å for Si", "note": "The lattice lengths are the unstrained crystal's, and the bare levels the strained film's.", "hse06_gap_eV": 0.82, "r2scan_rvv10_gap_without_spin_orbit_coupling_eV": 0.47, "spin_orbit_coupling_included": true, "bare_ionisation_energy_eV": 5.23, "bare_electron_affinity_eV": 4.4}, "fit": "2 cells of Si₃Ge(112) on 3 of CdSe(110), with [11-1] along [1-1-2], in 79.2 Å² and 170 atoms; the film is strained by −3.3% and −3.5% in the plane and +2.3% along its normal", "values": {"valence_offset_eV": 1.7, "conduction_offset_eV": 1.14, "work_of_separation_J_per_m2": 1.21, "shortest_distance_across_A": 2.32, "interface_dipole_eV": 0.75, "alignment": "a broken gap (type III), with the lower conduction edge in CdSe and the higher valence edge in Si₃Ge"}, "standard_errors": {"valence_offset_eV": 0.2, "conduction_offset_eV": 0.2, "interface_dipole_eV": 0.2}, "definitions": {"valence_offset_eV": "The film's valence edge less the substrate's.", "conduction_offset_eV": "The film's conduction edge less the substrate's.", "work_of_separation_J_per_m2": "The energy to part the interface into two relaxed slabs, with the film still strained.", "shortest_distance_across_A": "The shortest distance between an atom of the substrate and one of the film.", "interface_dipole_eV": "How far joining raises the film's levels against the substrate's, from where a common vacuum level puts them.", "standard_errors": "Rough allowances for tied endings, a field in a slab, charge in r²SCAN's bands or a semimetal's gap on the k-mesh. They aren't statistical, and leave out the method's own error."}, "search": ["the learned potential PET-MAD, with D3's dispersion, relaxed 32 placings, and has a work of separation of 1.20 J/m² for this one", "CdSe ends, before relaxing and in one cell of its face, in CdSe, CdSe at 2.2 Å", "Si₃Ge ends, before relaxing and in one cell of its face, in Si₃Ge, Si₃Ge at 2.0 Å", "Si₃Ge's indices are on its ordered cell's axes, and its (112) is the (110) face of its parent diamond structure", "the far face of Si₃Ge, away from the interface, is capped with hydrogen, which the count of atoms includes"], "other_endings": [], "bonding": "shortest distance across 2.32 Å (Si–Se, the film's atom first); contacts within 1.17 times their covalent radii and 0.7 Å of both atoms' shortest: Si–Se 3.8 per nm² at 2.32–2.47 Å, Si–Cd 3.8 per nm² at 2.45–2.52 Å, Ge–Se 1.3 per nm² at 2.49 Å, Ge–Cd 1.3 per nm² at 2.62 Å", "structure": {"cell_A": [[4.321, 6.111, 0.0], [-8.642, 6.111, 0.0], [0.0, 0.0, 60.48]], "symbols": "Cd Se Cd Se Cd Se Cd Se Cd Se Cd Se Cd Se Cd Se Cd Se Cd Se Cd Se Cd Se Cd Se Cd Se Cd Se Cd Se Cd Se Cd Se Cd Se Cd Se Cd Se Cd Se Cd Se Cd Se Cd Se Cd Se Cd Se Cd Se Cd Se Cd Se Cd Se Cd Se Cd Se Si Ge Si Si Si Ge Si Si Si Ge Si Si Si Ge Si Si Si Ge Si Si Si Ge Si Si Si Ge Si Si Si Ge Si Si Si Ge Si Si Si Ge Si Si Si Ge Si Si Si Ge Si Si H H H H Si Ge Si Si Si Ge Si Si Si Ge Si Si Si Ge Si Si Si Ge Si Si Si Ge Si Si Si Ge Si Si Si Ge Si Si Si Ge Si Si Si Ge Si Si Si Ge Si Si Si Ge Si Si H H H H", "substrate_atoms": 66, "positions_from_the_learned_potential_A": [[-4.32, 6.59, 7.52], [-2.15, 7.8, 6.79], [-2.16, 9.18, 9.01], [-4.32, 10.71, 9.18], [-4.32, 6.15, 11.34], [-2.16, 7.68, 11.25], [-2.16, 9.17, 13.44], [-4.32, 10.69, 13.44], [-4.32, 6.11, 15.6], [-2.16, 7.64, 15.6], [-2.16, 9.17, 17.77], [-4.32, 10.69, 17.77], [-4.32, 6.11, 19.93], [-2.16, 7.64, 19.93], [-2.16, 9.17, 22.09], [-4.32, 10.69, 22.09], [-4.34, 6.08, 24.22], [-2.14, 7.55, 24.19], [-2.0, 9.07, 26.26], [-4.2, 10.64, 26.09], [-4.72, 6.12, 28.54], [-3.03, 8.28, 28.63], [0.0, 0.48, 7.52], [-6.48, 7.8, 6.79], [2.17, 3.07, 9.01], [0.0, 4.6, 9.18], [0.01, 0.04, 11.34], [-6.48, 7.68, 11.25], [2.16, 3.06, 13.44], [-0.0, 4.58, 13.44], [0.0, 0.0, 15.6], [-6.48, 7.64, 15.6], [2.16, 3.06, 17.77], [-0.0, 4.58, 17.77], [-0.0, 0.0, 19.93], [-6.48, 7.64, 19.93], [2.16, 3.06, 22.09], [-0.0, 4.58, 22.09], [-0.02, 0.16, 24.1], [-6.45, 7.66, 24.25], [2.21, 3.21, 26.3], [0.02, 4.69, 26.46], [-3.77, 11.13, 28.55], [-6.84, 7.66, 28.33], [0.0, 6.59, 7.52], [-2.15, 1.69, 6.79], [-2.16, 3.07, 9.01], [-4.32, 4.6, 9.18], [0.01, 6.15, 11.34], [-2.16, 1.57, 11.25], [-2.16, 3.06, 13.44], [-4.32, 4.58, 13.44], [0.0, 6.11, 15.6], [2.16, 7.64, 15.6], [-2.16, 3.06, 17.77], [-4.32, 4.58, 17.77], [0.0, 6.11, 19.93], [-2.16, 1.53, 19.93], [-2.16, 3.06, 22.09], [-4.32, 4.58, 22.09], [0.07, 6.14, 24.19], [-2.17, 1.64, 24.4], [-2.1, 3.14, 26.62], [-4.29, 4.6, 26.42], [0.02, 5.2, 29.0], [-2.4, 1.92, 29.23], [-3.42, 10.75, 52.51], [-5.55, 5.44, 52.5], [-3.4, 8.46, 52.49], [-5.6, 7.77, 52.48], [-2.36, 7.71, 50.53], [-4.47, 11.53, 50.53], [-6.64, 8.47, 50.51], [-4.51, 4.7, 50.5], [-5.6, 7.71, 48.56], [-3.4, 8.48, 48.54], [-5.56, 5.41, 48.54], [-3.43, 10.81, 48.52], [-4.53, 4.65, 46.58], [-6.64, 8.47, 46.57], [-4.49, 11.52, 46.56], [-2.36, 7.75, 46.55], [-3.44, 10.77, 44.6], [-5.55, 5.42, 44.59], [-3.4, 8.47, 44.58], [-5.6, 7.76, 44.56], [-2.35, 7.72, 42.62], [-4.47, 11.54, 42.61], [-6.64, 8.47, 42.59], [-4.51, 4.71, 42.58], [-5.59, 7.73, 40.64], [-3.38, 8.49, 40.62], [-5.55, 5.43, 40.61], [-3.42, 10.83, 40.6], [-4.5, 4.68, 38.65], [-6.62, 8.5, 38.64], [-4.47, 11.54, 38.63], [-2.34, 7.78, 38.61], [-3.42, 10.8, 36.67], [-5.53, 5.45, 36.66], [-3.38, 8.5, 36.65], [-5.58, 7.78, 36.63], [-2.44, 7.77, 34.64], [-4.42, 11.53, 34.67], [-6.56, 8.48, 34.6], [-4.51, 4.73, 34.65], [-5.6, 7.72, 32.54], [-3.34, 8.5, 32.52], [-5.48, 5.42, 32.63], [-3.38, 10.84, 32.64], [-4.35, 4.82, 30.67], [1.64, 2.36, 30.64], [-4.63, 11.54, 30.81], [-2.01, 7.71, 30.62], [-4.19, 11.3, 53.67], [-4.74, 4.9, 53.69], [-2.67, 7.9, 53.66], [-6.35, 8.31, 53.65], [0.9, 7.7, 52.51], [-1.23, 2.38, 52.5], [0.92, 5.4, 52.49], [-1.28, 4.72, 52.48], [1.96, 4.66, 50.53], [-0.15, 8.47, 50.53], [-2.32, 5.41, 50.51], [-0.19, 1.65, 50.5], [-1.28, 4.65, 48.56], [0.92, 5.42, 48.54], [-1.24, 2.35, 48.54], [0.89, 7.76, 48.52], [-0.2, 1.59, 46.58], [-2.32, 5.41, 46.57], [-0.17, 8.46, 46.56], [1.96, 4.69, 46.55], [0.88, 7.71, 44.6], [-1.23, 2.37, 44.59], [0.92, 5.41, 44.58], [-1.27, 4.7, 44.56], [1.97, 4.66, 42.62], [-0.15, 8.48, 42.61], [-2.32, 5.42, 42.59], [-0.19, 1.65, 42.58], [-1.27, 4.67, 40.64], [0.94, 5.43, 40.62], [-1.23, 2.37, 40.61], [0.9, 7.77, 40.6], [-0.18, 1.62, 38.65], [-2.3, 5.44, 38.64], [-0.15, 8.49, 38.63], [1.98, 4.72, 38.61], [0.9, 7.74, 36.67], [-1.21, 2.39, 36.66], [0.94, 5.44, 36.65], [-1.25, 4.73, 36.63], [2.02, 4.67, 34.72], [-0.22, 8.5, 34.71], [-2.34, 5.47, 34.71], [-0.11, 1.65, 34.69], [-1.29, 4.73, 32.79], [0.94, 5.4, 32.76], [-1.3, 2.44, 32.88], [0.88, 7.76, 32.77], [-0.6, 1.59, 30.86], [-2.03, 5.36, 30.66], [0.14, 8.64, 30.74], [1.84, 4.7, 30.69], [0.13, 8.24, 53.67], [-0.42, 1.85, 53.69], [1.65, 4.85, 53.66], [-2.03, 5.26, 53.65]], "relaxed_positions_A": [[-4.32, 6.59, 7.52], [-2.15, 7.8, 6.79], [-2.16, 9.18, 9.01], [-4.32, 10.71, 9.18], [-4.32, 6.15, 11.34], [-2.16, 7.68, 11.25], [-2.16, 9.17, 13.44], [-4.32, 10.69, 13.44], [-4.32, 6.11, 15.6], [-2.16, 7.64, 15.6], [-2.16, 9.17, 17.77], [-4.32, 10.69, 17.77], [-4.32, 6.11, 19.93], [-2.16, 7.64, 19.93], [-2.16, 9.17, 22.09], [-4.32, 10.69, 22.09], [-4.35, 6.09, 24.24], [-2.14, 7.54, 24.17], [-2.02, 9.02, 26.3], [-4.2, 10.62, 26.06], [-4.76, 6.08, 28.52], [-3.07, 8.26, 28.64], [0.0, 0.48, 7.52], [-6.48, 7.8, 6.79], [2.17, 3.07, 9.01], [0.0, 4.6, 9.18], [0.01, 0.04, 11.34], [-6.48, 7.68, 11.25], [2.16, 3.06, 13.44], [0.0, 4.58, 13.44], [0.0, 0.0, 15.6], [-6.48, 7.64, 15.6], [2.16, 3.06, 17.77], [0.0, 4.58, 17.77], [0.0, 0.0, 19.93], [-6.48, 7.64, 19.93], [2.16, 3.06, 22.09], [0.0, 4.58, 22.09], [-0.02, 0.16, 24.13], [-6.45, 7.68, 24.24], [2.19, 3.23, 26.33], [0.0, 4.71, 26.45], [-3.72, 11.15, 28.53], [-6.86, 7.66, 28.3], [0.0, 6.59, 7.52], [-2.15, 1.69, 6.79], [-2.16, 3.07, 9.01], [-4.32, 4.6, 9.18], [0.01, 6.15, 11.34], [-2.16, 1.57, 11.25], [-2.16, 3.06, 13.44], [-4.32, 4.58, 13.44], [0.0, 6.11, 15.6], [2.16, 7.64, 15.6], [-2.16, 3.06, 17.77], [-4.32, 4.58, 17.77], [0.0, 6.11, 19.93], [-2.16, 1.53, 19.93], [-2.16, 3.06, 22.09], [-4.32, 4.58, 22.09], [0.09, 6.15, 24.21], [-2.16, 1.66, 24.4], [-2.09, 3.14, 26.7], [-4.3, 4.56, 26.38], [-0.01, 5.2, 29.04], [-2.4, 1.89, 29.22], [-3.43, 10.74, 52.51], [-5.56, 5.43, 52.5], [-3.41, 8.45, 52.48], [-5.61, 7.76, 52.48], [-2.37, 7.7, 50.53], [-4.47, 11.52, 50.52], [-6.65, 8.45, 50.5], [-4.52, 4.69, 50.5], [-5.61, 7.69, 48.56], [-3.41, 8.47, 48.54], [-5.57, 5.4, 48.53], [-3.44, 10.8, 48.51], [-4.53, 4.64, 46.58], [-6.65, 8.46, 46.56], [-4.5, 11.5, 46.55], [-2.37, 7.74, 46.54], [-3.45, 10.76, 44.59], [-5.56, 5.41, 44.58], [-3.41, 8.46, 44.57], [-5.6, 7.74, 44.56], [-2.36, 7.71, 42.61], [-4.48, 11.53, 42.6], [-6.65, 8.46, 42.59], [-4.52, 4.7, 42.57], [-5.6, 7.72, 40.63], [-3.39, 8.48, 40.62], [-5.56, 5.41, 40.6], [-3.43, 10.81, 40.59], [-4.51, 4.67, 38.65], [-6.63, 8.49, 38.63], [-4.48, 11.53, 38.62], [-2.35, 7.77, 38.61], [-3.43, 10.78, 36.66], [-5.54, 5.44, 36.65], [-3.39, 8.48, 36.64], [-5.58, 7.77, 36.63], [-2.44, 7.76, 34.63], [-4.42, 11.52, 34.66], [-6.57, 8.47, 34.59], [-4.51, 4.72, 34.64], [-5.61, 7.7, 32.53], [-3.35, 8.49, 32.5], [-5.49, 5.4, 32.63], [-3.38, 10.84, 32.64], [-4.39, 4.81, 30.64], [1.64, 2.36, 30.64], [-4.61, 11.51, 30.79], [-2.01, 7.68, 30.63], [-4.2, 11.29, 53.66], [-4.75, 4.89, 53.69], [-2.68, 7.89, 53.66], [-6.36, 8.3, 53.65], [0.89, 7.69, 52.51], [-1.24, 2.37, 52.5], [0.91, 5.39, 52.48], [-1.29, 4.7, 52.48], [1.95, 4.64, 50.53], [-0.15, 8.46, 50.52], [-2.33, 5.4, 50.5], [-0.2, 1.64, 50.5], [-1.29, 4.64, 48.56], [0.91, 5.41, 48.54], [-1.25, 2.34, 48.53], [0.89, 7.75, 48.51], [-0.21, 1.58, 46.58], [-2.33, 5.4, 46.56], [-0.17, 8.45, 46.55], [1.95, 4.68, 46.54], [0.87, 7.7, 44.59], [-1.24, 2.35, 44.58], [0.91, 5.4, 44.57], [-1.28, 4.69, 44.56], [1.96, 4.65, 42.61], [-0.16, 8.47, 42.6], [-2.33, 5.41, 42.59], [-0.2, 1.64, 42.57], [-1.28, 4.66, 40.63], [0.93, 5.42, 40.62], [-1.24, 2.36, 40.6], [0.89, 7.76, 40.59], [-0.19, 1.61, 38.65], [-2.31, 5.43, 38.63], [-0.15, 8.48, 38.62], [1.97, 4.71, 38.61], [0.89, 7.73, 36.66], [-1.22, 2.38, 36.65], [0.93, 5.43, 36.64], [-1.26, 4.72, 36.63], [2.01, 4.66, 34.7], [-0.23, 8.49, 34.71], [-2.34, 5.46, 34.69], [-0.11, 1.63, 34.69], [-1.28, 4.73, 32.77], [0.95, 5.38, 32.74], [-1.31, 2.43, 32.87], [0.88, 7.74, 32.77], [-0.59, 1.56, 30.87], [-2.08, 5.34, 30.64], [0.13, 8.63, 30.74], [1.86, 4.69, 30.65], [0.12, 8.23, 53.66], [-0.43, 1.83, 53.69], [1.64, 4.84, 53.66], [-2.04, 5.24, 53.65]], "largest_force_eV_per_A": 0.014}, "notes_on_the_results": {"warnings": ["Alone, the slab of Si₃Ge has states deep in its gap, as a face that isn't fully reconstructed does. Its bare levels, the dipole and the work may therefore be far from a real surface's, and so may the line-up where the crystals hardly bond.", "In r²SCAN's narrower gaps the two crystals' bands overlap, so charge that passes between them may make the offsets too small.", "The joined cell has rearranged, moving an atom of Cd in CdSe by 1.2 Å, and another search could end elsewhere."]}, "run_times": ["structure search with the learned potential PET-MAD and D3 (170 atoms): 293 s on 16 vCPUs (AMD EPYC).", "r²SCAN+rVV10 potentials and edges of a bulk crystal in our DFT code, 2 runs (2 to 4 atoms): 4 to 6 s each on 16 vCPUs (AMD EPYC, Intel Xeon).", "HSE06 band edges of a bulk crystal in our DFT code, 2 runs (2 to 4 atoms): 7 to 11 s each on 16 vCPUs (AMD EPYC, Intel Xeon).", "r²SCAN+rVV10 relaxation of a slab in our DFT code, 3 runs (66 to 170 atoms): 41 to 483 s each on 16 vCPUs (AMD EPYC).", "r²SCAN+rVV10 single point of a slab in our DFT code, 3 runs (66 to 170 atoms): 40 to 246 s each on 16 vCPUs (AMD EPYC)."]}